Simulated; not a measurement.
{"title": "Diffusion of I through TiN, as an interstitial", "series": ["I in conducting nitrides, between the sites", "Light impurities in TiN, between the sites"], "method": "Plane-wave PAW DFT in VASP 6.6.1, in a neutral periodic cell of the ideal crystal, of fixed size, with no spin–orbit coupling. The supercells have no spin, though PBEsol tested the guest's main structures for a moment. The learned potentials PET-OMat-S 1.0 and PET-MAD-S 1.6 proposed structures and shaped the optimiser's steps, and give none of the values. r²SCAN relaxed them with quicker settings: a coarse 2×2×2 k-mesh, a smearing of 0.2 eV, a cutoff of 400 eV, and softer PAW datasets, some with fewer semicore shells. Those also gave the guest's force constants, by central differences with the host held still. Its final energies are single points at 500 eV, with the recommended or harder datasets, on a 5×5×5 mesh in the coarse mesh's density (Harris's energy), extrapolated from a smearing of 0.1 eV to none. For those each structure was given any symmetry that it had within 0.1 Å, and stretched to those datasets' lattice, which was relaxed at 800 eV. r²SCAN+rVV10, PBEsol and RPBE gave single points at those structures on the coarse mesh, stretched to each one's own lattice (for r²SCAN+rVV10 only to first order, by the pressure), and take r²SCAN's correction for the mesh and its force constants. Each relaxed its own gases and elements.", "search": "Between them the potentials found 21 forms and tried 205 paths. r²SCAN's runs on those that could matter numbered 32 for single points, 1 for relaxations and 2 for searches for saddles. Each new saddle that converged was followed down to its ends. Twenty random cases were searched again, harder and from another seed but with the same potentials. They gave no path that was over 0.02 eV (1%) lower. The guest may push out a host atom that stays near, but the crystal has no other defect. In a real film, grain boundaries are often much faster than the lattice.", "definitions": "A migration barrier is the highest saddle of the lowest path found on which the guest can travel without end in those directions, over its lowest form. Directions are on the conventional cell's three axes. The diffusivity is a lone interstitial's, from harmonic transition-state theory for each hop found, summed over the crystal's network of them. It counts only the guest's own vibrations, and leaves out the host's, tunnelling, recrossing, expansion, melting and changes of phase. The theory fails where a barrier is under a few kT, and an error of 0.1 eV is 0.75 decades at 400 °C. The activation energy and D₀ are those of the tangent to ln D against 1/kT. The permeability is the interstitials' steady flux times a film's thickness, with 1 bar of each named gas on one side and no guest on the other. It assumes a dilute solution, surfaces in equilibrium with the gases, and that no compound of the guest forms, so under a reactive gas it's only a coefficient, to be scaled down to the guest's real activity. A relaxation volume is the defect's swelling of the crystal at a fixed shape: the rise in the cell's pressure times its volume, over the bulk modulus for an even scaling of the perfect crystal. A free crystal's can differ much where the crystal is anisotropic or its atoms shift under pressure, and a small one even in sign. The strain energy is roughly what the even swelling would release, and hasn't been taken off.", "known_errors": "We found no sound measurement for this sort of guest and host, so these values are unchecked. In tests, a still finer mesh moved barriers by up to 0.04 eV (3%) in eight cases, harder datasets at 600 eV by up to 0.01 eV (1%) in six, and a self-consistent density by as much in five. The fine mesh's own correction can be 0.2 eV (about 10%), so the path that the coarse one chose may not be quite the lowest. The cell's size wasn't tested. Relaxation volumes come from the coarse mesh, and were up to 12% off for five interstitials, and probably about 20% for copper's vacancy, though one doubtful test gave 50%. A hop that seemed to lie well under the highest had only one single point, which can miss its top.", "doubts": ["Some of these results are doubtful; see the notes after them."], "host": {"name": "TiN", "structure": "rock salt", "space_group": "Fm-3m (225)", "r²SCAN lattice constants, Å": [4.239, 4.239, 4.239], "r²SCAN bulk modulus, under a uniform stretch with no relaxation, GPa": 293, "supercell": "128 sites, about 12 Å or more from their images", "formation energy, eV per atom": {"r²SCAN": -1.93, "r²SCAN+rVV10": -2.02, "PBEsol": -1.93, "RPBE": -1.51}, "r²SCAN mean Bader charges, e": {"Ti": 1.81, "N": -1.81}}, "traps": "In r²SCAN, the N vacancy binds this guest by 6.52 eV. In r²SCAN, the Ti vacancy binds this guest by 4.80 eV. With vacancies in equilibrium, r²SCAN has at most about 10^-25 of the guests as interstitials at 400 °C. So a measured diffusivity would be that much lower, unless the guest moves faster with vacancies, which wasn't calculated. Such traps lower the effective diffusivity, but not the steady permeation by interstitials.", "values": {"migration barrier in all three dimensions, eV": {"static": {"r²SCAN": 3.83, "r²SCAN+rVV10": 3.89, "PBEsol": 3.99, "RPBE": 3.58}, "with zero-point energies": {"r²SCAN": 3.81, "r²SCAN+rVV10": 3.87, "PBEsol": 3.98, "RPBE": 3.57}}, "agreement": "r²SCAN, r²SCAN+rVV10, PBEsol and RPBE put the lowest static barrier from 3.58 to 3.99 eV, a spread of 11% of r²SCAN's value.", "diffusivity": {"log₁₀ D, with D in m²/s": {"100 °C": {"r²SCAN": -58.5, "r²SCAN+rVV10": -59.3, "PBEsol": -60.7, "RPBE": -55.2}, "400 °C": {"r²SCAN": -35.5, "r²SCAN+rVV10": -35.9, "PBEsol": -36.7, "RPBE": -33.7}, "800 °C": {"r²SCAN": -24.8, "r²SCAN+rVV10": -25.1, "PBEsol": -25.6, "RPBE": -23.7}}, "activation energy at 400 °C, eV": {"r²SCAN": 3.83, "r²SCAN+rVV10": 3.89, "PBEsol": 3.99, "RPBE": 3.58}, "log₁₀ D₀ at 400 °C, with D₀ in m²/s": {"r²SCAN": -6.8, "r²SCAN+rVV10": -6.8, "PBEsol": -6.8, "RPBE": -6.8}}, "log₁₀ of the permeability, in atoms m⁻¹ s⁻¹": {"under I₂": {"100 °C": {"r²SCAN": -237.2, "r²SCAN+rVV10": -237.1, "PBEsol": -229.0, "RPBE": -222.0}, "400 °C": {"r²SCAN": -123.7, "r²SCAN+rVV10": -123.6, "PBEsol": -119.1, "RPBE": -115.3}, "800 °C": {"r²SCAN": -71.0, "r²SCAN+rVV10": -71.0, "PBEsol": -68.1, "RPBE": -65.7}}, "under HI and H₂": {"100 °C": {"r²SCAN": -238.9, "r²SCAN+rVV10": -238.6, "PBEsol": -230.8, "RPBE": -223.2}, "400 °C": {"r²SCAN": -124.8, "r²SCAN+rVV10": -124.7, "PBEsol": -120.3, "RPBE": -116.1}, "800 °C": {"r²SCAN": -71.9, "r²SCAN+rVV10": -71.8, "PBEsol": -69.0, "RPBE": -66.4}}}}, "the lowest form, in r²SCAN": {"form": "The guest is on a site of N, 0.17 Å from its centre. Site with no atom of its own within 0.7 Å: N (2.8 Å from the guest). An atom of N (2.9 Å from the guest) lies off the sites, or shares one. An atom of N (2.9 Å from the guest) lies off the sites, or shares one.", "guest's nearest atoms' distances, Å": {"Ti": [2.47, 2.47, 2.48, 2.48, 2.54, 2.54], "N": [2.87, 2.87, 2.97, 2.97, 2.97, 2.97, 3.11, 3.11, 3.11, 3.11, 3.11, 3.11, 3.18]}, "guest's Bader charge, e": -0.55, "guest's Bader volume, Å³": 20.0, "quanta of the guest's vibrations, meV": [27, 30, 31], "relaxation volume, Å³": 34.6, "strain energy of the fixed cell, eV": 0.9, "atoms around the guest (x y z from it, Å)": "Ti -2.46 0.14 -0.14; Ti 2.46 0.14 -0.14; Ti 0.00 -2.44 -0.42; Ti 0.00 0.42 2.44; Ti 0.00 0.16 -2.54; Ti 0.00 2.54 -0.16; N 0.00 -1.51 2.44; N 0.00 -2.44 1.51; N 2.15 0.17 2.04; N 2.15 -2.04 -0.17; N -2.15 -2.04 -0.17; N -2.15 0.17 2.04; N 0.00 2.37 2.01; N 0.00 -2.01 -2.37; N -2.13 0.12 -2.25; N -2.13 2.25 -0.12; N 2.13 2.25 -0.12; N 2.13 0.12 -2.25; N 0.00 2.25 -2.25"}, "the highest saddle for travel in all three dimensions, in r²SCAN": {"on a hop in which": "an atom of N moves 1.53 Å and the guest moves 1.43 Å", "form": "The guest lies 1.18 Å from the nearest site, which is one of Ti. Sites with no atom of their own within 0.7 Å: Ti (1.2 Å from the guest), N (1.3 Å from the guest). An atom of N (2.0 Å from the guest) lies off the sites, or shares one. An atom of Ti (2.4 Å from the guest) lies off the sites, or shares one.", "guest's nearest atoms' distances, Å": {"N": [2.01, 2.33, 2.33], "Ti": [2.38, 2.43, 2.43]}, "guest's Bader charge, e": 0.27, "guest's Bader volume, Å³": 17.0, "quanta of the guest's vibrations across the path, meV": [25, 32], "relaxation volume, Å³": 38.3, "strain energy of the fixed cell, eV": 1.1, "atoms around the guest (x y z from it, Å)": "N 1.58 -0.88 0.88; N -1.14 -0.49 -1.97; N -1.14 1.97 0.49; Ti -1.75 -1.14 1.14; Ti 1.25 -0.51 -2.02; Ti 1.25 2.02 0.51; Ti -1.05 1.75 -1.75; N 1.14 1.74 -1.74; Ti 1.13 -2.72 0.42; Ti 1.13 -0.42 2.72; N -1.02 -2.77 0.43; N -1.02 -0.43 2.77; Ti -1.01 -2.57 -1.75; Ti -1.01 1.75 2.57; N 1.12 1.70 2.56; N 1.12 -2.56 -1.70; N -3.33 -0.40 0.40; Ti 3.39 -0.44 0.44"}, "path": {"about": "These hops can be repeated without end, with any steps between forms that differ by under 0.35 Å, which are taken to have no barrier and aren't listed. Energies here are r²SCAN's with the quicker settings, which can be 0.1 eV or more off, over form A, which is the lowest. A form with no energy wasn't fully relaxed in DFT, and its shape may be a learned potential's.", "forms": {"A": {"energy, eV": 0.0, "form": "The guest is on a site of N, 0.17 Å from its centre. Site with no atom of its own within 0.7 Å: N (2.8 Å from the guest). An atom of N (2.9 Å from the guest) lies off the sites, or shares one. An atom of N (2.9 Å from the guest) lies off the sites, or shares one.", "guest's nearest atoms' distances, Å": {"Ti": [2.47, 2.47, 2.48, 2.48, 2.54, 2.54], "N": [2.87, 2.87, 2.97, 2.97, 2.97, 2.97, 3.11, 3.11, 3.11, 3.11, 3.11, 3.11, 3.18]}}, "B": {"energy, eV": null, "form": "The guest is on a site of N, 0.09 Å from its centre. Site with no atom of its own within 0.7 Å: N (3.1 Å from the guest). An atom of N (2.4 Å from the guest) lies off the sites, or shares one. An atom of N (3.7 Å from the guest) lies off the sites, or shares one.", "guest's nearest atoms' distances, Å": {"N": [2.38, 2.95, 2.98, 2.98, 2.98, 2.98, 3.06, 3.07, 3.07, 3.07, 3.07, 3.08], "Ti": [2.45, 2.45, 2.47, 2.47, 2.52, 2.52]}}, "C": {"energy, eV": null, "form": "The guest is on a site of N, 0.32 Å from its centre. An atom of N (2.3 Å from the guest) lies off the sites, or shares one.", "guest's nearest atoms' distances, Å": {"N": [2.29, 2.78, 2.78, 2.78], "Ti": [2.39, 2.4, 2.4, 2.56, 2.56, 2.57]}}, "D": {"energy, eV": null, "form": "The guest lies 1.1 Å from the nearest site, which is one of Ti. Site with no atom of its own within 0.7 Å: Ti (1.1 Å from the guest). An atom of Ti (2.3 Å from the guest) lies off the sites, or shares one.", "guest's nearest atoms' distances, Å": {"N": [2.19, 2.2, 2.2, 2.64], "Ti": [2.35, 2.46, 2.46, 2.47]}}}, "hops": [{"from": "A", "to": "B", "top, eV": null, "note": "No saddle was shown to join these forms. The path is a learned potential's or a straight one, which DFT checked only by single points."}, {"from": "B", "to": "C", "top, eV": null, "note": "No saddle was shown to join these forms. The path is a learned potential's or a straight one, which DFT checked only by single points."}, {"from": "C", "to": "D", "in which": "an atom of N moves 1.53 Å and the guest moves 1.43 Å", "top, eV": 3.89}, {"from": "D", "to": "C", "in which": "an atom of N moves 1.53 Å and the guest moves 1.43 Å", "top, eV": 3.89}, {"from": "C", "to": "B", "top, eV": null, "note": "No saddle was shown to join these forms. The path is a learned potential's or a straight one, which DFT checked only by single points."}, {"from": "B", "to": "A", "top, eV": null, "note": "No saddle was shown to join these forms. The path is a learned potential's or a straight one, which DFT checked only by single points."}]}, "notes_on_the_results": {"doubts": ["The fixed cell holds 0.90 eV of strain with the lowest interstitial, and in a larger one its energy would probably be lower by half of that or more.", "The fixed cell holds 1.10 eV of strain with the highest saddle, and in a larger one its energy would probably be lower by half of that or more.", "So high a barrier has many rival paths, and may be too high."]}, "run_times": ["a perfect crystal, relaxed in r²SCAN in VASP, 3 runs (2 atoms): 111 to 251 s each on 32 vCPUs (AMD EPYC).", "a perfect crystal, relaxed in PBEsol in VASP, 2 runs (2 atoms): 52 to 151 s each on 32 vCPUs (AMD EPYC).", "a perfect crystal, relaxed in RPBE in VASP, 2 runs (2 atoms): 71 to 138 s each on 32 vCPUs (AMD EPYC).", "a perfect crystal, relaxed in r²SCAN+rVV10 in VASP, 2 runs (2 atoms): 106 to 262 s each on 32 vCPUs (AMD EPYC).", "a reference gas, relaxed in r²SCAN in VASP, with its vibrations, 4 runs (2 atoms): 191 to 381 s each on 16 vCPUs (AMD EPYC, Intel Xeon).", "a reference gas, relaxed in PBEsol in VASP, with its vibrations, 4 runs (2 atoms): 65 to 195 s each on 16 vCPUs (AMD EPYC).", "a reference gas, relaxed in RPBE in VASP, with its vibrations, 4 runs (2 atoms): 65 to 185 s each on 16 vCPUs (AMD EPYC).", "a reference gas, relaxed in r²SCAN+rVV10 in VASP, with its vibrations, 4 runs (2 atoms): 435 to 1,448 s each on 16 vCPUs (AMD EPYC, Intel Xeon).", "single points in r²SCAN and r²SCAN+rVV10 in VASP, with Bader charges by critic2, and r²SCAN's levels on the fine mesh, 3 runs (128 to 129 atoms): 3,887 to 5,114 s each on 32 vCPUs (AMD EPYC, Intel Xeon).", "a PBEsol single point in VASP, on the coarse mesh, 3 runs (128 to 129 atoms): 1,093 to 2,198 s each on 16 vCPUs (AMD EPYC, Intel Xeon).", "a RPBE single point in VASP, on the coarse mesh, 3 runs (128 to 129 atoms): 1,029 to 1,237 s each on 16 vCPUs (AMD EPYC, Intel Xeon).", "a search for forms and paths with the learned potential PET-OMat-S 1.0, which only proposes structures (129 atoms): 4,111 s on 8 vCPUs (AMD EPYC).", "a search for forms and paths with the learned potential PET-MAD-S 1.6, which only proposes structures (129 atoms): 4,344 s on 8 vCPUs (AMD EPYC).", "the choice of the next runs, with any further paths from the learned potential PET-OMat-S 1.0, 6 runs: 2 to 7 s each on 4 vCPUs (AMD EPYC, Intel Xeon).", "a r²SCAN single point in VASP, to screen a proposed structure, 32 runs (129 atoms): 565 to 1,710 s each on 16 vCPUs (AMD EPYC, Intel Xeon).", "a r²SCAN relaxation in VASP, with the guest's force constants (129 atoms): 3,333 s on 32 vCPUs (AMD EPYC).", "a r²SCAN search for a saddle in VASP, with the guest's force constants and a descent to its ends, 2 runs (129 atoms): 5,464 to 8,671 s each on 32 vCPUs (Intel Xeon).", "PBEsol single points in VASP, with and without spin, 2 runs (129 atoms): 2,543 to 2,696 s each on 16 vCPUs (AMD EPYC)."]}